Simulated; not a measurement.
{"formula": "IrPtAl2", "space_group": "P4/mmm", "property": "orbital make-up of the electronic states", "method": {"name": "r²SCAN, with Löwdin's projections of the states", "program": "our DFT code", "known_error": "In our tests on 61 crystals, our DFT code and VASP agreed within 0.05 eV on a centre and 1 point on a share nine times in ten, but another choice of orbitals often changes a share by 10 to 60% of itself, and typically moves a centre by 0.1 eV, or by 0.3 for an early metal's d and 0.7 for a metal's p."}, "notes": ["Our DFT code projects the states on free atoms' orbitals, made orthogonal by Löwdin's method, and our own script averages over energy, so counts and shares are approximate.", "A shell's centre is the mean energy of the middle 80% of its filled states, over all its element's atoms, and its marks are the means around their 10% and 90% points. Its count includes its share of the bonds, so a formally empty shell has one too.", "Energies are from the Fermi level, and states are counted down to −12 eV, or −17 for Al 3p. A shell may have gaps between its marks, so its centre is a mean and needn't be a level. Weight in a distant band can pull a mark far out, and the centre too.", "Densities of states are of both spins, and are converged to about 5%, except beside narrow peaks and in dips. Those at the Fermi level are averaged over about 0.1 eV, so beside a steep edge they take in its tail.", "The rest of the states lies in shells that aren't named, such as most elements' outer s, or in no orbital, as between the atoms. Most metals' empty p shells aren't projected on, so their neighbours' counts and shares take in part of that weight.", "These states are calculated without spin–orbit coupling, which would split Ir 5d and Pt 5d."], "caution": "The crystal's structure or ground state is in some doubt; see the notes after the results.", "values": {"filled_shells": {"Pt 5d": {"electrons_per_atom": 9.1, "centre_eV": -4.73, "lower_mark_eV": -7.1, "upper_mark_eV": -2.4}, "Ir 5d": {"electrons_per_atom": 8.2, "centre_eV": -3.94, "lower_mark_eV": -6.7, "upper_mark_eV": -2.0}, "Al 3p": {"electrons_per_atom": 2.2, "centre_eV": -5.56, "lower_mark_eV": -9.4, "upper_mark_eV": -1.8}}, "states_at_the_fermi_level_per_eV_per_atom": 0.29, "mean_states_per_eV_per_atom_in_ranges_from_the_fermi_level": {"−1.5 to 0 eV": 0.25, "−0.3 to 0 eV": 0.32, "0 to 0.3 eV": 0.38, "0 to 1.5 eV": 0.36}, "shares_at_the_fermi_level_percent": {"Ir 5d": 42, "Al 3p": 27, "Pt 5d": 16, "the rest": 16}, "states_at_the_fermi_level_per_eV_per_atom_of_its_element": {"Pt 5d": 0.18, "Ir 5d": 0.49, "Al 3p": 0.16}}, "structure": {"cell": {"a": 3.107, "c": 5.771}, "sites": [["Pt", "1a", 0, 0, 0], ["Ir", "1b", 0, 0, 0.5], ["Al", "2h", 0.5, 0.5, 0.2531]], "relaxed_in": "r²SCAN", "starting_structure": "a guess, made by putting other elements into a structure that a learned potential had relaxed, and scaling its cell"}, "ground_state": {"method": "r²SCAN", "program": "our DFT code", "energy_above_hull_meV_per_atom": 89, "magnetic_order": "antiferromagnetic", "kind_of_order_is_decided_in_this_method": false}, "notes_on_the_results": {"notes": ["Within 1.5 eV of the Fermi level the density of states, per eV and atom and averaged over about 0.1 eV, is highest (0.50) at +0.55 eV. Within 1.5 eV of the Fermi level it is lowest (0.20) at −0.80 eV.", "The remaining notes are on the crystal's structure and ground state.", "The magnetic order is undecided, since the lowest states are too close to rank with confidence. DFT often gives a metal weak moments that the real one lacks, so this one's may not be real."]}, "run_times": {"this_property": ["Our DFT code, r²SCAN single point with density of states (8 atoms, 363 k-points, 2,646-point k-mesh for the density of states, spin-polarised): 22 s on 16 vCPUs (Intel Xeon)."]}}